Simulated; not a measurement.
{"formula": "Sr2Cu", "space_group": "C2/m", "property": "Bader charges", "method": {"name": "r²SCAN, with Bader's analysis of the density", "program": "our DFT code", "known_error": "In our tests on over 100 crystals, our DFT code's and VASP's mean charges of an element differed by 0.01 e in the median, and by about 0.3 e at most, in perchlorates, where our DFT code's match a calculation with all the electrons."}, "notes": ["Sites are numbered by element in the order of the structure's list, and are given only where an element's atoms differ by 0.05 e or more.", "A Bader charge is not an oxidation state: in a salt it's usually smaller, and in an alloy it also counts how the atoms share the space.", "Our own script averages the atoms' charges, and gives any maximum of the density on a bond between two like atoms of a non-metal or metalloid to those atoms.", "Electrons between the atoms, as in an electride, count as an atom's unless the density has a maximum there."], "caution": "The crystal's structure or ground state is in some doubt; see the notes after the results.", "structure": {"cell": {"a": 14.363, "b": 4.249, "c": 9.619, "beta": 129.58}, "sites": [["Sr", "4i", 0.0763, 0, 0.3807], ["Sr", "4i", 0.3179, 0, 0.9074], ["Cu", "4i", 0.4019, 0, 0.3452]], "relaxed_in": "r²SCAN", "starting_structure": "a guess, made by putting other elements into a known structure and scaling its cell"}, "values": {"mean_charges_e": {"Sr": 0.85, "Cu": -1.71}, "charges_of_unlike_sites_e": {"Sr1": 0.97, "Sr2": 0.73}, "mean_basin_volumes_Å3": {"Sr": 34.8, "Cu": 43.5}}, "ground_state": {"method": "r²SCAN", "program": "our DFT code", "energy_above_hull_meV_per_atom": 53, "magnetic_order": "none"}, "notes_on_the_results": {"notes": ["The remaining notes are on the crystal's structure and ground state.", "Another structure of this formula, one built by analogy with a form of Eu₂Cu, in space group Pnma, lies 39 meV per atom below the crystal.", "No moments are counted, by the atomic spheres and the net moment, but the run that gives the ground state's energy is spin-polarised, which the real crystal may not be. Its spin density's absolute value adds up to 0.18 μB per atom. Other results here may be for a state without spin."]}, "run_times": {"this_property": ["Our DFT code, r²SCAN single point with Bader charges (6 atoms, 432 k-points, spin-polarised): 67 s on 16 vCPUs (Intel Xeon)."]}}